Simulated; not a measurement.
{"formula": "Nb5W4Al", "space_group": "P4/mmm", "property": "Bader charges", "method": {"name": "r²SCAN, with Bader's analysis of the density", "program": "our DFT code", "known_error": "In our tests on over 100 crystals, our DFT code's and VASP's mean charges of an element differed by 0.01 e in the median, and by about 0.3 e at most, in perchlorates, where our DFT code's match a calculation with all the electrons."}, "notes": ["Sites are numbered by element in the order of the structure's list, and are given only where an element's atoms differ by 0.05 e or more.", "A Bader charge is not an oxidation state: in a salt it's usually smaller, and in an alloy it also counts how the atoms share the space.", "Our own script averages the atoms' charges, and gives any maximum of the density on a bond between two like atoms of a non-metal or metalloid to those atoms.", "Electrons between the atoms, as in an electride, count as an atom's unless the density has a maximum there.", "The values leave out spin–orbit coupling."], "structure": {"cell": {"a": 3.272, "c": 15.728}, "sites": [["Nb", "1a", 0, 0, 0], ["Nb", "2g", 0, 0, 0.2026], ["Nb", "2g", 0, 0, 0.4009], ["W", "2h", 0.5, 0.5, 0.1018], ["W", "2h", 0.5, 0.5, 0.3067], ["Al", "1d", 0.5, 0.5, 0.5]], "relaxed_in": "r²SCAN", "starting_structure": "a guess, made by putting other elements into a known structure and scaling its cell"}, "values": {"mean_charges_e": {"Nb": 0.6, "W": -0.75, "Al": 0.0}, "charges_of_unlike_sites_e": {"Nb1": 0.7, "Nb2": 0.73, "Nb3": 0.41}, "mean_basin_volumes_Å3": {"Nb": 15.1, "W": 19.7, "Al": 14.2}}, "ground_state": {"method": "r²SCAN", "program": "our DFT code", "energy_above_hull_meV_per_atom": 62, "magnetic_order": "none"}, "run_times": {"this_property": ["Our DFT code, r²SCAN single point with Bader charges (10 atoms, 512 k-points): 37 s on 4 vCPUs (AMD EPYC)."]}}